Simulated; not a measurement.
{"series": "Ordered monolayers: R = phenyl; bare monoclinic ZrO₂(-111); 2.25 molecules per nm²", "what_changes": "the head", "about": "These values are gathered from the members' own records, and the series may have further members that aren't given here. A pair of members is compared in the methods that have both. The methods disagree on it if two put it in opposite orders, each by more than any stated margin, and it's otherwise too close to tell if one is within that margin. Signs are counted likewise. A percentage is null where the mean size is within the margin. Agreement between methods doesn't show that they're right.", "quantities": [{"quantity": "the energy of the equation, per molecule, in eV", "methods_and_checks": ["Plane-wave PAW DFT in VASP 6.6.1, at 0 K with no vibrations. rev-vdW-DF2 relaxed the structures, and r²SCAN+rVV10, optB88-vdW and BEEF-vdW are single points on those. These calculations missed our marks against measured monolayers, as their changes of work function are off by 69 to 87%, mostly too negative, and their energies are unchecked. A second, harder search of 55 random layers found a packing over 0.1 eV lower for 3 of them, by up to 0.3 eV (16%). It moved their changes of work function, which depend strongly on the packing, by about 0.14 eV (12%) on average, and by up to 1.6 eV."], "members": [{"member": "R–COOH → RCOO* + H*", "rev-vdW-DF2": -2.6, "r²SCAN+rVV10": -2.9, "optB88-vdW": -2.85, "BEEF-vdW": -2.11}, {"member": "R–NH₂ → RNH₂*", "rev-vdW-DF2": -1.54, "r²SCAN+rVV10": -1.67, "optB88-vdW": -1.74, "BEEF-vdW": -1.15}, {"member": "R–OH → RO* + H*", "rev-vdW-DF2": -2.0, "r²SCAN+rVV10": -2.25, "optB88-vdW": -2.19, "BEEF-vdW": -1.49}, {"member": "R–PO(OH)₂ → RPO₃H* + H*", "note": "Protons moved as it relaxed. In each cell the molecules have given 2 to the face, where by the equation they give 1. The values are of the relaxed structure.", "rev-vdW-DF2": -3.57, "r²SCAN+rVV10": -4.0, "optB88-vdW": -3.76, "BEEF-vdW": -2.96}, {"member": "R–SH → RS* + H*", "rev-vdW-DF2": -1.9, "r²SCAN+rVV10": -2.15, "optB88-vdW": -2.05, "BEEF-vdW": -1.39}, {"member": "R–SO₃H → RSO₃* + H*", "rev-vdW-DF2": -3.3, "r²SCAN+rVV10": -3.66, "optB88-vdW": -3.59, "BEEF-vdW": -2.75}], "agreement": {"margin": 0.1, "all methods": {"on_each_member's_sign": {"agree": 6, "disagree": 0}, "on_each_pair's_order": {"agree": 14, "disagree": 0, "too_close_to_tell": 1}}, "r²SCAN+rVV10 against rev-vdW-DF2": {"on_each_member's_sign": {"agree": 6, "disagree": 0}, "on_each_pair's_order": {"agree": 14, "disagree": 0, "too_close_to_tell": 1}, "mean_difference": -0.287, "mean_absolute_difference_as_percent_of_the_mean_size": 11.5, "mean_absolute_difference_in_changes_between_members_as_percent_of_their_mean_size": 12.6}, "optB88-vdW against rev-vdW-DF2": {"on_each_member's_sign": {"agree": 6, "disagree": 0}, "on_each_pair's_order": {"agree": 14, "disagree": 0, "too_close_to_tell": 1}, "mean_difference": -0.212, "mean_absolute_difference_as_percent_of_the_mean_size": 8.5, "mean_absolute_difference_in_changes_between_members_as_percent_of_their_mean_size": 6.0}, "BEEF-vdW against rev-vdW-DF2": {"on_each_member's_sign": {"agree": 6, "disagree": 0}, "on_each_pair's_order": {"agree": 14, "disagree": 0, "too_close_to_tell": 1}, "mean_difference": 0.51, "mean_absolute_difference_as_percent_of_the_mean_size": 20.5, "mean_absolute_difference_in_changes_between_members_as_percent_of_their_mean_size": 8.6}}}, {"quantity": "the change of work function, in eV", "methods_and_checks": ["Plane-wave PAW DFT in VASP 6.6.1, at 0 K with no vibrations. rev-vdW-DF2 relaxed the structures, and r²SCAN+rVV10, optB88-vdW and BEEF-vdW are single points on those. These calculations missed our marks against measured monolayers, as their changes of work function are off by 69 to 87%, mostly too negative, and their energies are unchecked. A second, harder search of 55 random layers found a packing over 0.1 eV lower for 3 of them, by up to 0.3 eV (16%). It moved their changes of work function, which depend strongly on the packing, by about 0.14 eV (12%) on average, and by up to 1.6 eV."], "members": [{"member": "R–COOH → RCOO* + H*", "rev-vdW-DF2": -0.93, "r²SCAN+rVV10": -0.9, "optB88-vdW": -0.93, "BEEF-vdW": -0.85}, {"member": "R–NH₂ → RNH₂*", "rev-vdW-DF2": -1.13, "r²SCAN+rVV10": -1.13, "optB88-vdW": -1.14, "BEEF-vdW": -1.12}, {"member": "R–OH → RO* + H*", "rev-vdW-DF2": -0.53, "r²SCAN+rVV10": -0.48, "optB88-vdW": -0.53, "BEEF-vdW": -0.44}, {"member": "R–PO(OH)₂ → RPO₃H* + H*", "note": "Protons moved as it relaxed. In each cell the molecules have given 2 to the face, where by the equation they give 1. The values are of the relaxed structure.", "rev-vdW-DF2": -1.23, "r²SCAN+rVV10": -1.17, "optB88-vdW": -1.22, "BEEF-vdW": -1.11}, {"member": "R–SH → RS* + H*", "rev-vdW-DF2": -0.51, "r²SCAN+rVV10": -0.47, "optB88-vdW": -0.5, "BEEF-vdW": -0.43}, {"member": "R–SO₃H → RSO₃* + H*", "rev-vdW-DF2": -0.14, "r²SCAN+rVV10": -0.09, "optB88-vdW": -0.13, "BEEF-vdW": -0.06}], "agreement": {"margin": 0.3, "all methods": {"on_each_member's_sign": {"agree": 5, "disagree": 0, "too_close_to_tell": 1}, "on_each_pair's_order": {"agree": 11, "disagree": 0, "too_close_to_tell": 4}}, "r²SCAN+rVV10 against rev-vdW-DF2": {"on_each_member's_sign": {"agree": 5, "disagree": 0, "too_close_to_tell": 1}, "on_each_pair's_order": {"agree": 11, "disagree": 0, "too_close_to_tell": 4}, "mean_difference": 0.0383, "mean_absolute_difference_as_percent_of_the_mean_size": 5.1, "mean_absolute_difference_in_changes_between_members_as_percent_of_their_mean_size": 4.8}, "optB88-vdW against rev-vdW-DF2": {"on_each_member's_sign": {"agree": 5, "disagree": 0, "too_close_to_tell": 1}, "on_each_pair's_order": {"agree": 11, "disagree": 0, "too_close_to_tell": 4}, "mean_difference": 0.00333, "mean_absolute_difference_as_percent_of_the_mean_size": 0.9, "mean_absolute_difference_in_changes_between_members_as_percent_of_their_mean_size": 1.8}, "BEEF-vdW against rev-vdW-DF2": {"on_each_member's_sign": {"agree": 5, "disagree": 0, "too_close_to_tell": 1}, "on_each_pair's_order": {"agree": 11, "disagree": 0, "too_close_to_tell": 4}, "mean_difference": 0.0767, "mean_absolute_difference_as_percent_of_the_mean_size": 10.3, "mean_absolute_difference_in_changes_between_members_as_percent_of_their_mean_size": 7.5}}}]}